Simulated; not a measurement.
{"property": "how strain changes a point defect's energies", "host": "monoclinic HfO2", "formula": "HfO2", "defect": "Ti on a site of Hf paired with an interstitial O", "symbol": "Ti_Hf–O_i", "method": "Plane-wave PAW DFT, in a supercell of 144 sites with one k-point away from Γ, Gaussian smearing of 0.01 eV and no symmetry, at 0 K and without vibrations, dispersion or spin–orbit coupling. Each charge starts from its own lowest site, structure and spin, which a search of many sites, rebonded shapes and random moves had found in r²SCAN and HSE06, without strain and with an older build. HSE06 relaxed the atoms to 0.005 eV/Å without strain, and to 0.01 at each strain of the series. DD-r²SCAN and r²SCAN each moved the atoms again, without strain. Each method has its own lattice and elastic constants, and its cutoff's middle is 510 eV in HSE06, 570 eV in DD-r²SCAN and 570 eV in r²SCAN. DD-r²SCAN is a dielectric-dependent global hybrid on r²SCAN, whose 22.0% of exact exchange is the inverse of r²SCAN's optical permittivity. Each relaxed cell was searched for lower electronic states, with an open shell's net spin held. A strained one starts from the unstrained structure and magnetic order, so another form may come lower under strain. Dipoles come from the stress less the perfect supercell's, averaged over the defect's own symmetry. Charged formation energies have Kumagai and Oba's correction, with r²SCAN's static permittivity and its slope in the strain. Their dipoles take the band edge's own slope, in place of the program's estimated offset.", "known_error": "Against measurements, and as a share of their mean size, HSE06 missed the volumes of 12 dopants in Si, Ge, GaAs and diamond by 20% on average, the pressure shifts of 16 levels in Si, Ge, GaAs and InP by 19%, and the traceless dipoles of 6 defects in Si and diamond by 26%, with every clear sign right. Most of those levels' shifts are largely the band's own. No other host was checked, and so no oxide or nitride.", "definitions": "Strain and stress are positive in tension. The conventional cell's a lies along x and its b in the plane of x and y, and tensors are listed as xx, yy, zz, yz, xz and xy. The elastic dipole is minus the formation energy's slope in the strain, with the atoms' chemical potentials fixed. The relaxation volume is that energy's slope in the pressure, where 1 Å³ is 6.24 meV/GPa. It's the crystal's change of volume at a fixed number of sites. An atom's listed neighbours are only its nearest, and may leave out bonds that are over about a tenth longer. A charged defect's values depend on where its electrons go, and have the Fermi level tied to the valence band's top unless they name the conduction band. Where a strain splits either edge, dipoles and slopes take its mean, while the series takes the highest valence state and the lowest conduction one. Under biaxial strain the crystal is a film on the named plane with a free face, and under uniaxial stress a bar along the named direction with free sides, both by linear elasticity. The values hold only for the printed form and its copies under the host's symmetry. Any form on an unlike site or along an unlike bond wasn't strained, though it can lie close in energy and have slopes of the other sign.", "notes": ["By the search it can also take the charge -4, -3 and +2, at which it wasn't strained.", "All the methods share a supercell and k-point that needn't have the host's symmetry. Where an unpaired electron has nearly equal orbitals to choose from, that can pick one or turn the dipole."], "host_crystal": {"space_group": "P2_1/c", "a_b_c_Å": {"HSE06": [5.127, 5.174, 5.302], "DD-r²SCAN": [5.102, 5.164, 5.274], "r²SCAN": [5.113, 5.182, 5.295]}, "β_in_HSE06_degrees": 99.6, "volume_per_atom_Å3": {"HSE06": 11.56, "DD-r²SCAN": 11.42, "r²SCAN": 11.53}, "bulk_modulus_GPa": {"HSE06": 209, "DD-r²SCAN": 202, "r²SCAN": 195}, "elastic_constants_in_HSE06_GPa": {"C11": 358, "C12": 180, "C13": 107, "C15": 45, "C22": 421, "C23": 174, "C25": -9, "C33": 305, "C35": 2, "C44": 97, "C46": -11, "C55": 101, "C66": 141}, "band_gap_eV": {"HSE06": 5.72, "DD-r²SCAN": 6.59, "r²SCAN": 4.59}, "gap_under_pressure_meV_per_GPa": {"HSE06": 0.4, "DD-r²SCAN": 7.8, "r²SCAN": 5.4}, "dipole_to_add_per_unit_charge_for_the_conduction_band_in_HSE06_eV": [0.9, 1.7, -2.1, 0.0, -2.7, 0.0]}, "states": [{"charge": 1, "net_spin_μB": 1, "structure_in_HSE06": {"point_group_within_0.04_Å": "1", "in_words": "One Ti has 6 O at 1.87 to 2.10 Å and 1 O at 2.28 Å, and lies 0.24 Å from a site of Hf, which in the perfect crystal has 7 neighbours at a mean 2.15 Å. One O lies between the sites, with 1 O at 1.34 Å and 1 Hf at 2.17 Å. The largest moments, in μB, are 0.52 on O and 0.22 on O.", "nearest_atoms_Å": ["O -0.73 1.22 -0.37", "Ti 0.71 -1.24 0.39", "O -0.96 0.00 0.14", "O -0.57 -2.43 1.05", "O 2.10 -2.19 -0.56", "O 1.19 0.29 1.69", "O 1.71 -2.14 1.97", "O -0.17 -1.73 -1.42", "Hf -2.46 1.65 0.87", "O 1.68 0.41 -0.86"]}, "Bader_charges_and_volumes_in_HSE06": "Ti +2.41 e and 7.0 Å³; O -0.33 e and 9.0 Å³; the perfect host's Hf +2.77 e and 9.8 Å³; the perfect host's O -1.39 e and 12.5 Å³", "elastic_dipole_eV": {"HSE06": [-0.3, -1.5, 5.7, 2.7, 1.1, -6.5], "DD-r²SCAN": [-0.1, -2.1, 6.4, 3.0, 1.0, -6.7], "r²SCAN": [0.5, -1.4, 6.1, 2.6, 1.0, -6.2]}, "relaxation_volume_Å3": {"HSE06": 1.7, "DD-r²SCAN": 2.4, "r²SCAN": 2.5}, "relaxation_volume_with_the_Fermi_level_at_the_conduction_band_Å3": {"HSE06": 1.7, "DD-r²SCAN": 3.6, "r²SCAN": 3.4}, "slopes_of_the_formation_energy": {"meV_per_%_of_biaxial_strain": {"(0 0 1)": {"HSE06": 73, "DD-r²SCAN": 85, "r²SCAN": 70}}, "meV_per_%_of_strain_under_uniaxial_stress": {"[1 0 0]": {"HSE06": 10, "DD-r²SCAN": 2, "r²SCAN": 0}}}}, {"charge": 0, "net_spin_μB": 0, "structure_in_HSE06": {"point_group_within_0.1_Å": "1", "in_words": "One Ti has 6 O at 1.86 to 2.14 Å and 1 O at 2.41 Å, and lies 0.16 Å from a site of Hf, which in the perfect crystal has 7 neighbours at a mean 2.15 Å. One O has 1 O at 1.45 Å, 1 Ti at 2.09 Å and 2 Hf at 2.20 to 2.21 Å, and lies 0.57 Å from a site of O, which in the perfect crystal has 3 neighbours at a mean 2.08 Å. One O lies between the sites, with 1 O at 1.45 Å and 2 Hf at 2.15 to 2.16 Å.", "nearest_atoms_Å": ["O 0.46 0.57 0.18", "O -0.04 -0.20 1.30", "Ti -0.43 -0.39 -1.45", "O 0.71 0.92 -2.11", "O 1.11 -1.50 -1.02", "O -1.09 -1.85 -2.69", "O -1.93 0.58 -0.41", "O -1.58 0.59 -2.97", "Hf -0.94 1.76 1.39", "Hf 1.96 -0.90 0.87", "O -1.57 -2.05 -0.12"]}, "Bader_charges_and_volumes_in_HSE06": "Ti +2.42 e and 7.2 Å³; O -0.71 e and 9.4 Å³; O -0.72 e and 10.1 Å³", "elastic_dipole_eV": {"HSE06": [-7.5, -2.5, -1.9, 1.1, 0.2, -1.4], "DD-r²SCAN": [-8.2, -3.8, -2.4, 1.6, 0.3, -1.8], "r²SCAN": [-7.0, -2.8, -1.7, 1.5, 0.2, -1.5]}, "relaxation_volume_Å3": {"HSE06": -3.3, "DD-r²SCAN": -3.9, "r²SCAN": -3.3}, "slopes_of_the_formation_energy": {"meV_per_%_of_biaxial_strain": {"(0 0 1)": {"HSE06": 84, "DD-r²SCAN": 97, "r²SCAN": 82}}, "meV_per_%_of_strain_under_uniaxial_stress": {"[1 0 0]": {"HSE06": 64, "DD-r²SCAN": 66, "r²SCAN": 58}}}}, {"charge": -2, "net_spin_μB": 0, "structure_in_HSE06": {"point_group_within_0.1_Å": "1", "in_words": "One Ti has 3 O at 1.86 to 1.91 Å, 3 O at 2.11 to 2.20 Å and 1 O at 2.44 Å, and lies 0.19 Å from a site of Hf, which in the perfect crystal has 7 neighbours at a mean 2.15 Å. One O lies between the sites, with 3 Hf at 2.06 to 2.21 Å and 2 O at 2.36 to 2.39 Å. One O lies between the sites, with 3 Hf at 2.10 to 2.15 Å, 2 O at 2.36 to 2.39 Å and 1 Hf at 2.62 Å. A site of O, which in the perfect crystal has 3 neighbours at a mean 2.08 Å, is empty, with 1 Hf at 1.70 Å, 1 Hf at 1.92 Å and 1 Hf at 2.21 Å from its middle. The host's other largest moves are O by 0.48 Å, O by 0.43 Å and Hf by 0.38 Å.", "nearest_atoms_Å": ["O 0.36 -0.92 -2.25", "O -0.41 0.28 -0.37", "Ti 0.12 1.01 3.61", "Hf -1.45 -1.31 -1.36", "O -0.98 -0.28 4.35", "O -0.55 0.28 2.01", "O -1.35 2.17 3.25", "Hf 0.99 1.02 -1.77", "O 0.87 2.52 4.89", "Hf 0.69 -0.97 0.98", "Hf 1.42 -1.03 -4.19", "O 1.78 0.04 2.60", "O 1.34 0.04 5.17", "O 0.52 0.79 -3.91", "O 1.34 2.65 2.28", "Hf -2.08 1.43 1.28"]}, "Bader_charges_and_volumes_in_HSE06": "Ti +2.41 e and 7.2 Å³; O -1.34 e and 11.2 Å³; O -1.36 e and 11.3 Å³", "elastic_dipole_eV": {"HSE06": [-3.8, -5.8, -4.1, -3.1, 5.3, -0.9], "DD-r²SCAN": [-2.8, -8.2, -0.9, -3.3, 5.7, -0.8], "r²SCAN": [-2.0, -6.6, -0.5, -3.0, 5.3, -0.8]}, "relaxation_volume_Å3": {"HSE06": -4.0, "DD-r²SCAN": -2.7, "r²SCAN": -2.3}, "relaxation_volume_with_the_Fermi_level_at_the_conduction_band_Å3": {"HSE06": -4.1, "DD-r²SCAN": -5.2, "r²SCAN": -4.0}, "slopes_of_the_formation_energy": {"meV_per_%_of_biaxial_strain": {"(0 0 1)": {"HSE06": 77, "DD-r²SCAN": 118, "r²SCAN": 97}}, "meV_per_%_of_strain_under_uniaxial_stress": {"[1 0 0]": {"HSE06": 37, "DD-r²SCAN": 23, "r²SCAN": 20}}}}], "levels": [{"transition": "(+1/0)", "above_the_valence_band_eV": {"HSE06": 1.24, "DD-r²SCAN": 1.57, "r²SCAN": 0.54}, "growth_of_its_distance_from_the_valence_band_meV_per_GPa": {"HSE06": -31, "DD-r²SCAN": -39, "r²SCAN": -36}, "growth_of_its_distance_from_the_conduction_band_meV_per_GPa": {"HSE06": 31, "DD-r²SCAN": 47, "r²SCAN": 42}}, {"transition": "(0/-2)", "above_the_valence_band_eV": {"HSE06": 2.39, "DD-r²SCAN": 2.77, "r²SCAN": 1.56}, "growth_of_its_distance_from_the_valence_band_meV_per_GPa": {"HSE06": -2, "DD-r²SCAN": 4, "r²SCAN": 3}, "growth_of_its_distance_from_the_conduction_band_meV_per_GPa": {"HSE06": 3, "DD-r²SCAN": 4, "r²SCAN": 2}}], "agreement_of_the_methods": "Each of the defect's volumes and slopes has 3 methods. Of the 14 that aren't close to zero, they differ on the sign of 1 (the uniaxial slope for the charge +1 on [1 0 0]), and their range is a median 33% of the largest size. They differ on the order of the charges' volumes.", "series_in_HSE06": {"hydrostatic_pressure": {"volume_change_%": [-1.5, 0.0, 1.5], "pressure_GPa": [3.05, 0.0, -3.16], "band_gap_eV": [5.732, 5.718, 5.723], "charge_+1": {"change_in_formation_energy_meV": [39, 0, -35], "the_same_at_the_conduction_band_meV": [53, 0, -31], "mean_distance_from_Ti_to_its_5_nearest_O_Å": [1.998, 2.001, 2.004], "mean_distance_from_O_to_its_1_nearest_O_Å": [1.343, 1.338, 1.334]}, "charge_0": {"change_in_formation_energy_meV": [-69, 0, 54], "mean_distance_from_Ti_to_its_4_nearest_O_Å": [1.974, 1.975, 1.977], "mean_distance_from_O_to_its_1_nearest_O_Å": [1.446, 1.446, 1.446]}, "charge_-2": {"change_in_formation_energy_meV": [-60, 0, 90], "mean_distance_from_Ti_to_its_3_nearest_O_Å": [1.88, 1.883, 1.885], "mean_distance_from_O_to_its_3_nearest_Hf_Å": [2.132, 2.127, 2.123]}, "(+1/0)_above_the_valence_band_eV": [1.131, 1.24, 1.329], "(0/-2)_above_the_valence_band_eV": [2.393, 2.388, 2.406]}, "biaxial_strain_on_(0 0 1)": {"strain_%": [-2.0, -1.0, 0.0, 1.0, 2.0], "stress_GPa": [-8.91, -4.41, 0.0, 4.24, 8.28], "volume_change_per_unit_strain": 1.08, "band_gap_eV": [5.882, 5.782, 5.718, 5.67, 5.63], "rise_of_the_valence_top_beyond_its_mean_slope_meV": [-37, -8, 0, -7, -28], "charge_+1": {"change_in_formation_energy_meV": [-190, -84, 0, 60, 92], "the_same_at_the_conduction_band_meV": [-26, -20, 0, 12, 3], "mean_distance_from_Ti_to_its_5_nearest_O_Å": [1.995, 1.999, 2.001, 2.003, 2.001], "mean_distance_from_O_to_its_1_nearest_O_Å": [1.331, 1.335, 1.338, 1.34, 1.34]}, "charge_0": {"change_in_formation_energy_meV": [-169, -86, 0, 79, 143], "mean_distance_from_Ti_to_its_4_nearest_O_Å": [1.946, 1.962, 1.975, 1.986, 1.997], "mean_distance_from_O_to_its_1_nearest_O_Å": [1.448, 1.447, 1.446, 1.446, 1.445]}, "charge_-2": {"change_in_formation_energy_meV": [-111, -71, 0, 79, 153], "mean_distance_from_Ti_to_its_3_nearest_O_Å": [1.884, 1.883, 1.883, 1.882, 1.879], "mean_distance_from_O_to_its_3_nearest_Hf_Å": [2.135, 2.131, 2.127, 2.124, 2.122]}, "(+1/0)_above_the_valence_band_eV": [1.26, 1.237, 1.24, 1.258, 1.29], "(0/-2)_above_the_valence_band_eV": [2.417, 2.396, 2.388, 2.389, 2.394]}, "uniaxial_stress_along_[1 0 0]": {"strain_%": [-1.0, 0.0, 1.0], "stress_GPa": [-2.48, 0.0, 2.59], "volume_change_per_unit_strain": 0.49, "band_gap_eV": [5.737, 5.718, 5.7], "charge_+1": {"change_in_formation_energy_meV": [-5, 0, 12], "the_same_at_the_conduction_band_meV": [14, 0, -7], "mean_distance_from_Ti_to_its_5_nearest_O_Å": [2.002, 2.001, 2.001], "mean_distance_from_O_to_its_1_nearest_O_Å": [1.339, 1.338, 1.338]}, "charge_0": {"change_in_formation_energy_meV": [-63, 0, 64], "mean_distance_from_Ti_to_its_4_nearest_O_Å": [1.971, 1.975, 1.98], "mean_distance_from_O_to_its_1_nearest_O_Å": [1.446, 1.446, 1.445]}, "charge_-2": {"change_in_formation_energy_meV": [-31, 0, 42], "mean_distance_from_Ti_to_its_3_nearest_O_Å": [1.883, 1.883, 1.883], "mean_distance_from_O_to_its_3_nearest_Hf_Å": [2.128, 2.127, 2.126]}, "(+1/0)_above_the_valence_band_eV": [1.181, 1.24, 1.292], "(0/-2)_above_the_valence_band_eV": [2.404, 2.388, 2.377]}}, "run_times": ["HSE06 relaxation and search for lower states of the perfect supercell, in the DFT code (144 atoms): 42 s on one H200.", "HSE06 relaxation and search for lower states, in the DFT code, 3 runs (145 atoms): 43 to 69 s each on one H100.", "HSE06 relaxations and searches for lower states under strain of the perfect supercell, in the DFT code, 2 runs (144 atoms): 76 to 92 s each on one H200.", "HSE06 relaxations and searches for lower states under strain of the perfect supercell, in the DFT code (144 atoms): 138 s on one H100.", "HSE06 relaxations and searches for lower states under strain, in the DFT code, 3 runs (145 atoms): 279 to 324 s each on one H100.", "DD-r²SCAN relaxation and search for lower states of the perfect supercell, in the DFT code (144 atoms): 56 s on one H200.", "DD-r²SCAN relaxation and search for lower states, in the DFT code, 3 runs (145 atoms): 58 to 86 s each on one H100.", "r²SCAN relaxation and search for lower states of the perfect supercell, in the DFT code (144 atoms): 178 s on 16 vCPUs (AMD EPYC).", "r²SCAN relaxation and search for lower states, in the DFT code, 3 runs (145 atoms): 134 to 262 s each on 16 vCPUs (AMD EPYC, Intel Xeon)."]}